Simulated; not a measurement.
{"formula": "Zr5Si3S", "space_group": "P6_3/mcm", "property": "Bader charges", "method": {"name": "r²SCAN, with Bader's analysis of the density", "program": "our DFT code", "known_error": "In our tests on over 100 crystals, our DFT code's and VASP's mean charges of an element differed by 0.01 e in the median, and by about 0.3 e at most, in perchlorates, where our DFT code's match a calculation with all the electrons."}, "notes": ["Sites are numbered by element in the order of the structure's list, and are given only where an element's atoms differ by 0.05 e or more.", "A Bader charge is not an oxidation state: in a salt it's usually smaller, and in an alloy it also counts how the atoms share the space.", "Our own script averages the atoms' charges, and gives any maximum of the density on a bond between two like atoms of a non-metal or metalloid to those atoms.", "Electrons between the atoms, as in an electride, count as an atom's unless the density has a maximum there."], "values": {"mean_charges_e": {"Zr": 1.35, "Si": -1.77, "S": -1.41}, "charges_of_unlike_sites_e": {"Zr1": 1.17, "Zr2": 1.46}, "mean_basin_volumes_Å3": {"Zr": 14.9, "Si": 23.9, "S": 18.1}}, "structure": {"cell": {"a": 8.084, "c": 5.807}, "sites": [["Zr", "4d", "1/3", "2/3", 0], ["Zr", "6g", 0.2621, 0, 0.25], ["Si", "6g", 0.6009, 0, 0.25], ["S", "2b", 0, 0, 0]], "relaxed_in": "r²SCAN", "starting_structure": "a guess, made by putting other elements into another crystal's structure, and relaxing or resizing it with learned potentials"}, "ground_state": {"method": "r²SCAN", "program": "our DFT code", "energy_above_hull_meV_per_atom": 32, "magnetic_order": "none"}, "run_times": {"this_property": ["Our DFT code, r²SCAN single point with Bader charges (18 atoms, 324 k-points): 37 s on 4 vCPUs (AMD EPYC)."]}}